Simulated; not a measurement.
{"formula": "Fr3RbTe2", "space_group": "P-4m2", "property": "orbital make-up of the electronic states", "method": {"name": "r²SCAN+rVV10, with Löwdin's projections of the states", "program": "our DFT code", "known_error": "In our tests on 61 crystals, our DFT code and VASP agreed within 0.05 eV on a centre and 1 point on a share nine times in ten, but another choice of orbitals often changes a share by 10 to 60% of itself, and typically moves a centre by 0.1 eV, or by 0.3 for an early metal's d and 0.7 for a metal's p."}, "notes": ["Our DFT code projects the states on free atoms' orbitals, made orthogonal by Löwdin's method, and our own script averages over energy, so counts and shares are approximate.", "A shell's centre is the mean energy of the middle 80% of its filled states, over all its element's atoms, and its marks are the means around their 10% and 90% points. Its count includes its share of the bonds, so a formally empty shell has one too.", "Energies are from the valence-band top, and states are counted down to −17 eV. A shell may have gaps between its marks, so its centre is a mean and needn't be a level. Weight in a distant band can pull a mark far out, and the centre too.", "The shares of the highest filled and the lowest empty state are means over any states that are degenerate with them. Those within 0.3 eV can differ, since a flatter band nearby can outweigh that state.", "These states are calculated without spin–orbit coupling, which would split Rb 4p and Te 5p.", "The remaining notes are on the crystal's structure and ground state.", "Nearly all the compounds of Fr from which the hull is built are copies of like elements' compounds, so a missing competing phase is likelier than usual.", "The gap in r²SCAN+rVV10 is typically 20 to 30% too narrow, by our tests."], "caution": "Some of these results are doubtful; see the notes after them.", "structure": {"cell": {"a": 6.288, "c": 8.882}, "sites": [["Fr", "1a", 0, 0, 0], ["Fr", "1b", 0.5, 0.5, 0], ["Fr", "1c", 0.5, 0.5, 0.5], ["Rb", "1d", 0, 0, 0.5], ["Te", "2g", 0, 0.5, 0.2584]], "relaxed_in": "r²SCAN+rVV10", "starting_structure": "a guess, made by putting other elements into another crystal's structure, with its cell estimated from like compounds, by learned potentials and a fit to DFT's volumes"}, "values": {"filled_shells": {"Rb 4p": {"electrons_per_atom": 6.0, "centre_eV": -11.44, "lower_mark_eV": -11.5, "upper_mark_eV": -11.4}, "Te 5s": {"electrons_per_atom": 1.9, "centre_eV": -9.07, "lower_mark_eV": -9.3, "upper_mark_eV": -7.4}, "Te 5p": {"electrons_per_atom": 5.3, "centre_eV": -0.43, "lower_mark_eV": -0.8, "upper_mark_eV": -0.2}}, "shares_within_0.3_eV_of_the_valence_band_top_percent": {"Te 5p": 93, "the rest": 7}, "shares_within_0.3_eV_of_the_conduction_band_bottom_percent": {"Te 5s": 15, "Te 5p": 4, "the rest": 81}, "shares_of_the_highest_filled_state_percent": {"Te 5p": 94, "the rest": 6}, "shares_of_the_lowest_empty_state_percent": {"Te 5s": 16, "the rest": 84}}, "ground_state": {"method": "r²SCAN+rVV10", "program": "our DFT code", "energy_above_hull_meV_per_atom": 46, "magnetic_order": "none"}, "notes_on_the_results": {"notes": ["The highest energy at which Rb 4p holds most of the states is −11.37 eV, and the next band begins 2.05 eV above that.", "The rest of the states lies in shells that aren't named, such as most elements' outer s, or in no orbital, as between the atoms. At the conduction-band bottom it is so large that the named shells are a poor description. Most metals' empty p shells aren't projected on, so their neighbours' counts and shares take in part of that weight."]}, "run_times": {"this_property": ["Our DFT code, r²SCAN+rVV10 single point with density of states (6 atoms, 48 k-points, 567-point k-mesh for the density of states): 22 s on 16 vCPUs (Intel Xeon)."]}}